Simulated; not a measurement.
{"material": "Cmc2₁ Ge₂ON₂(110) on Pcca BiGaO₃(001)", "family": "junctions of semiconductors and insulators", "design": {"substrate": "BiGaO3", "film": "Ge2ON2", "fit": 1}, "method": "One abrupt interface between two stoichiometric slabs in vacuum, at 0 K, with the film strained to the substrate. Indices are on the axes of each space group's standard setting. Each crystal was relaxed beforehand in r²SCAN+rVV10 in VASP. The learned potential PET-MAD ranked its faces and endings, and with D3 chose the arrangement, and but for magnetic metals and some other magnets set the film's thinning and inner displacements and each slab's far face, which DFT holds as they are. r²SCAN+rVV10 in our DFT code (PAW, 480 eV, dipole correction) relaxed up to 6 Å on each side of the interface, and the same atoms of each slab alone, for up to three pairs of endings. The values are those of the pair with the highest work of separation less the cost of its two cuts, which is the potential's less what the bare slabs gain in DFT. Band edges are those of the unstrained bulk crystals in HSE06, plus any spin–orbit shift from r²SCAN in VASP, lined up by the atoms' potentials in each slab's middle, and followed to the interface along any field there.", "check_against_measurements": {"summary": "The valence offsets were compared with published measurements on 103 pairs, whatever face was measured, and the conduction offsets on 40, many of them derived from measured gaps. They were 0.91 and 0.93 eV off (root mean square). Half of the valence offsets were within 0.38 eV, but 19 missed by over 1 eV, and the worst by 3.9 eV. Sorted afterwards, those with a face that is said to be made neutral by a partly filled plane, or with a warning of a field, did no better than predicting no change, and those with a gap of over 6 eV were about 1.2 eV off. The work and the dipole are unchecked. About a fifth of the library was added after this comparison: most of its magnets, ordered alloys and semimetals, every crystal of over 24 atoms, and those with Pr, Nd or a noble gas.", "properties": {"valence offset": {"bar": "missed, with a mean error in a change of 0.92 eV, against a bar of 0.35 and 1.76 for predicting no change", "least_change_taken_as_resolved": "0.95 eV"}, "conduction offset": {"bar": "missed, with a mean error in a change of 0.70 eV, against a bar of 0.35 and 1.42 for predicting no change", "least_change_taken_as_resolved": "0.95 eV"}}}, "warnings": ["Nothing tests how far the two crystals would react in time, or whether this interface could be grown. Other faces, endings or oxygen contents can give very different values."], "caution": "Some of these results are doubtful; see the notes after them.", "substrate": {"formula": "BiGaO3", "space_group": "Pcca", "lattice_lengths_A": [5.413, 5.143, 9.878], "face": "(001)", "cells_in_the_ending": 1, "outer_planes_before_relaxing": "O, BiGa at 1.2 Å, O₂ at 2.0 Å, O₂ at 3.0 Å (the cut goes through a plane of O₂, and leaves it partly filled, with O)", "on_the_relaxed_bare_face": "each element's outermost atom lies at a depth of 0.0 Å for O, 1.0 Å for Bi and 1.3 Å for Ga", "hse06_gap_eV": 2.94, "r2scan_rvv10_gap_without_spin_orbit_coupling_eV": 2.34, "spin_orbit_coupling_included": true, "bare_ionisation_energy_eV": 7.14, "bare_electron_affinity_eV": 4.2}, "film": {"formula": "Ge2ON2", "space_group": "Cmc2_1", "lattice_lengths_A": [9.301, 5.747, 5.109], "face": "(110)", "cells_in_the_ending": 1, "outer_planes_before_relaxing": "GeN, O at 0.4 Å, GeN at 1.4 Å, GeN at 1.9 Å", "on_the_relaxed_bare_face": "each element's outermost atom lies at a depth of 0.0 Å for N, 0.4 Å for Ge and 0.4 Å for O", "note": "The lattice lengths are the unstrained crystal's, and the bare levels the strained film's.", "hse06_gap_eV": 4.46, "r2scan_rvv10_gap_without_spin_orbit_coupling_eV": 3.38, "spin_orbit_coupling_included": true, "bare_ionisation_energy_eV": 7.92, "bare_electron_affinity_eV": 3.46}, "fit": "1 cell of Ge₂ON₂(110) on 1 of BiGaO₃(001), with [001] along [010], in 27.8 Å² and 80 atoms; the film is strained by +0.7% and −1.0% in the plane and +0.2% along its normal", "values": {"valence_offset_eV": -0.19, "conduction_offset_eV": 1.32, "work_of_separation_J_per_m2": 1.85, "shortest_distance_across_A": 1.8, "interface_dipole_eV": 0.58, "alignment": "straddling (type I), with the lower conduction edge in BiGaO₃ and the higher valence edge in BiGaO₃"}, "standard_errors": {}, "definitions": {"valence_offset_eV": "The film's valence edge less the substrate's.", "conduction_offset_eV": "The film's conduction edge less the substrate's.", "work_of_separation_J_per_m2": "The energy to part the interface into two relaxed slabs, with the film still strained.", "shortest_distance_across_A": "The shortest distance between an atom of the substrate and one of the film.", "interface_dipole_eV": "How far joining raises the film's levels against the substrate's, from where a common vacuum level puts them."}, "search": ["the learned potential PET-MAD, with D3's dispersion, relaxed 32 placings, and has a work of separation of 1.78 J/m² for this one", "BiGaO₃ ends, before relaxing and in one cell of its face, in O, BiGa at 1.2 Å, O₂ at 2.0 Å, O₂ at 3.0 Å (the cut goes through a plane of O₂, and leaves it partly filled, with O)", "Ge₂ON₂ ends, before relaxing and in one cell of its face, in GeN, O at 0.4 Å, GeN at 1.4 Å, GeN at 1.9 Å"], "other_endings": [], "bonding": "shortest distance across 1.80 Å (Ge–O, the film's atom first); contacts within 1.17 times their covalent radii and 0.7 Å of both atoms' shortest: Ge–O 3.6 per nm² at 1.80 Å, N–Bi 3.6 per nm² at 2.38 Å", "structure": {"cell_A": [[5.143, 0.0, 0.0], [0.0, 5.413, 0.0], [0.0, 0.0, 51.84]], "symbols": "O Ga Bi O O O O Bi Ga O O Ga Bi O O O O Bi Ga O O Ga Bi O O O O Bi Ga O O Ga Bi O O O O Bi Ga O N Ge O N Ge Ge N O Ge N N Ge O N Ge Ge N O Ge N N Ge O N Ge Ge N O Ge N N Ge O N Ge Ge N O Ge N", "substrate_atoms": 40, "positions_from_the_learned_potential_A": [[3.4, 3.03, 6.5], [2.71, 2.04, 7.85], [4.87, 4.15, 7.52], [0.92, 2.18, 8.16], [3.63, 0.54, 8.43], [3.62, 3.26, 9.13], [0.88, 4.85, 9.63], [5.06, 1.34, 9.93], [2.45, 4.16, 10.28], [1.88, 2.68, 11.29], [3.31, 5.4, 11.35], [2.57, 1.35, 12.4], [0.0, 4.06, 12.67], [1.19, 0.51, 13.29], [3.96, 2.19, 13.29], [3.96, 4.9, 14.3], [1.19, 3.22, 14.3], [0.0, 1.35, 14.92], [2.57, 4.06, 15.18], [3.29, 2.71, 16.26], [1.85, 0.0, 16.26], [2.57, 1.35, 17.34], [0.0, 4.06, 17.61], [1.19, 2.19, 18.23], [3.96, 0.51, 18.23], [3.96, 3.22, 19.23], [1.19, 4.9, 19.23], [0.0, 1.35, 19.86], [2.57, 4.06, 20.12], [1.84, 2.73, 21.22], [3.28, 0.01, 21.19], [2.68, 1.44, 22.26], [0.12, 3.96, 22.59], [1.52, 0.48, 23.36], [4.19, 2.13, 23.03], [4.28, 4.85, 24.41], [1.5, 3.22, 24.1], [0.07, 1.35, 25.17], [2.47, 4.7, 24.5], [1.99, 0.41, 25.9], [1.96, 1.74, 45.34], [0.33, 2.06, 44.92], [4.75, 3.63, 44.92], [4.46, 0.87, 44.06], [2.65, 1.04, 43.84], [0.11, 4.72, 43.58], [1.9, 4.83, 43.33], [2.33, 2.06, 42.41], [2.68, 3.75, 42.07], [4.48, 4.09, 42.06], [1.91, 4.1, 40.45], [0.11, 4.41, 40.42], [4.8, 0.65, 40.02], [4.48, 3.32, 39.17], [2.68, 3.49, 38.91], [0.11, 1.72, 38.7], [1.91, 1.89, 38.44], [2.23, 4.56, 37.59], [2.68, 0.8, 37.19], [4.48, 1.11, 37.16], [1.91, 1.11, 35.55], [0.11, 1.42, 35.53], [4.8, 3.07, 35.12], [4.48, 0.33, 34.27], [2.68, 0.49, 34.01], [0.11, 4.15, 33.81], [1.91, 4.31, 33.54], [2.23, 1.57, 32.69], [2.68, 3.22, 32.29], [4.48, 3.53, 32.27], [1.91, 3.54, 30.66], [0.1, 3.84, 30.63], [4.82, 0.07, 30.22], [4.48, 2.74, 29.39], [2.68, 2.88, 29.14], [0.08, 1.14, 28.87], [1.89, 1.31, 28.68], [2.3, 3.94, 27.78], [2.74, 0.21, 27.52], [4.46, 0.63, 27.31]], "relaxed_positions_A": [[3.4, 3.03, 6.5], [2.71, 2.04, 7.85], [4.87, 4.15, 7.52], [0.92, 2.18, 8.16], [3.63, 0.54, 8.43], [3.62, 3.26, 9.13], [0.88, 4.85, 9.63], [5.06, 1.34, 9.93], [2.45, 4.16, 10.28], [1.88, 2.68, 11.29], [3.31, 5.4, 11.35], [2.57, 1.35, 12.4], [0.0, 4.06, 12.67], [1.19, 0.51, 13.29], [3.96, 2.19, 13.29], [3.96, 4.9, 14.3], [1.19, 3.22, 14.3], [0.0, 1.35, 14.92], [2.57, 4.06, 15.18], [3.29, 2.71, 16.26], [1.85, 0.0, 16.26], [2.57, 1.35, 17.34], [0.0, 4.06, 17.61], [1.19, 2.19, 18.23], [3.96, 0.51, 18.23], [3.96, 3.22, 19.23], [1.19, 4.9, 19.23], [0.0, 1.35, 19.86], [2.57, 4.06, 20.12], [1.84, 2.72, 21.21], [3.28, 0.01, 21.18], [2.68, 1.43, 22.26], [0.12, 3.96, 22.59], [1.53, 0.46, 23.35], [4.19, 2.13, 23.01], [4.28, 4.84, 24.41], [1.52, 3.21, 24.08], [0.08, 1.34, 25.16], [2.47, 4.69, 24.49], [2.0, 0.4, 25.9], [1.96, 1.77, 45.35], [0.32, 2.09, 44.94], [4.75, 3.66, 44.93], [4.46, 0.9, 44.08], [2.65, 1.07, 43.85], [0.1, 4.75, 43.6], [1.9, 4.86, 43.35], [2.32, 2.09, 42.42], [2.68, 3.78, 42.09], [4.48, 4.11, 42.07], [1.91, 4.13, 40.47], [0.11, 4.44, 40.44], [4.8, 0.67, 40.04], [4.48, 3.35, 39.19], [2.68, 3.51, 38.92], [0.11, 1.75, 38.72], [1.91, 1.91, 38.46], [2.22, 4.59, 37.61], [2.68, 0.82, 37.2], [4.48, 1.14, 37.18], [1.91, 1.14, 35.57], [0.11, 1.45, 35.54], [4.8, 3.1, 35.14], [4.48, 0.36, 34.29], [2.68, 0.52, 34.03], [0.11, 4.17, 33.82], [1.91, 4.34, 33.56], [2.22, 1.6, 32.71], [2.68, 3.25, 32.3], [4.47, 3.56, 32.28], [1.9, 3.55, 30.67], [0.1, 3.84, 30.65], [4.8, 0.07, 30.21], [4.47, 2.74, 29.41], [2.68, 2.89, 29.15], [0.08, 1.15, 28.87], [1.88, 1.32, 28.67], [2.29, 3.94, 27.78], [2.74, 0.21, 27.52], [4.46, 0.64, 27.31]], "largest_force_eV_per_A": 0.062}, "notes_on_the_results": {"warnings": ["BiGaO₃'s bare levels, and so the dipole, are those of its partly filled plane, and may be far from a real surface's. So may the line-up, where the crystals hardly bond."]}, "run_times": ["structure search with the learned potential PET-MAD and D3 (80 atoms): 241 s on 16 vCPUs (AMD EPYC).", "r²SCAN+rVV10 potentials and edges of a bulk crystal in our DFT code, 2 runs (10 to 20 atoms): 5 to 7 s each on 16 vCPUs (AMD EPYC).", "HSE06 band edges of a bulk crystal in our DFT code (20 atoms): 26 s on 60 vCPUs (AMD EPYC).", "HSE06 band edges of a bulk crystal in our DFT code (10 atoms): 33 s on 16 vCPUs (AMD EPYC).", "r²SCAN+rVV10 relaxation of a slab in our DFT code, 3 runs (40 to 80 atoms): 41 to 148 s each on 16 vCPUs (AMD EPYC).", "r²SCAN+rVV10 single point of a slab in our DFT code, 3 runs (40 to 80 atoms): 12 to 47 s each on 16 vCPUs (AMD EPYC, Intel Xeon)."]}